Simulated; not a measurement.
{"series": "Adsorption of MeOH on bare oxides", "what_changes": "the oxide", "about": "These values are gathered from the members' own records, and the series may have further members that aren't given here. A pair of members is compared in the methods that have both. The methods disagree on it if two put it in opposite orders, each by more than any stated margin, and it's otherwise too close to tell if one is within that margin. Signs are counted likewise. A percentage is null where the mean size is within the margin. Agreement between methods doesn't show that they're right.", "quantities": [{"quantity": "adsorption energy, in eV", "methods_and_checks": ["Plane-wave PAW DFT, with one adsorbate in a periodic slab's cell. A learned potential proposed the poses, r²SCAN+rVV10 relaxed the best, and the other functionals took its lowest structure, which they relaxed again on metals and left as it was elsewhere, so another form may be lower in them. Each value is for the lowest structure found in which the adsorbate stays whole, counted from the clean slab and the free adsorbate, and is negative for binding. A member that reacted in every start, or in effect in its lowest structure, is missing. Reactions weren't searched for and no barrier was calculated, so a member with no remark on a lower product may be only metastable too. Members can also differ in their cell, as each one's coverage shows, and unlike surfaces in their slab's thickness and in how fully they're ended."], "members": [{"member": "bare MgO(100)", "note": "0.7 per nm²; O bonded to the surface's Mg at 2.18 Å, hydrogen-bonded", "r²SCAN+rVV10": -0.73, "rev-vdW-DF2": -0.62, "RPBE-D3": -0.65, "HSE06-D3": -0.76, "ωB97M-V": -0.67}, {"member": "bare α-Al₂O₃(0001)", "note": "0.7 per nm²; O bonded to the surface's Al at 1.90 Å", "r²SCAN+rVV10": -1.62, "rev-vdW-DF2": -1.46, "RPBE-D3": -1.37, "HSE06-D3": -1.6, "ωB97M-V": -1.61}, {"member": "bare α-quartz SiO₂(0001), closed by siloxane bridges", "note": "0.7 per nm²; no bond to the surface; its class is unchecked against measurements", "r²SCAN+rVV10": -0.28, "rev-vdW-DF2": -0.24, "RPBE-D3": -0.28, "HSE06-D3": -0.27, "ωB97M-V": -0.28}, {"member": "bare anatase TiO₂(101)", "note": "0.9 per nm²; O bonded to the surface's Ti at 2.20 Å", "r²SCAN+rVV10": -1.18, "rev-vdW-DF2": -1.02, "RPBE-D3": -0.94, "HSE06-D3": -1.1, "ωB97M-V": -1.17}, {"member": "bare NiO(100)", "note": "0.7 per nm²; O bonded to the surface's Ni at 2.08 Å; its class is unchecked against measurements", "r²SCAN+rVV10": -0.87, "rev-vdW-DF2": -0.73, "RPBE-D3": -0.65, "HSE06-D3": -0.73}, {"member": "bare Cu₂O(111)", "note": "0.8 per nm²; O bonded to the surface's Cu at 1.92 Å, hydrogen-bonded; counted from another form of the clean slab, 0.12 eV below its first in r²SCAN+rVV10", "r²SCAN+rVV10": -1.21, "rev-vdW-DF2": -1.07, "RPBE-D3": -1.09, "HSE06-D3": -1.26, "ωB97M-V": -1.42}, {"member": "bare wurtzite ZnO(10-10)", "note": "0.7 per nm²; O bonded to the surface's Zn at 2.03 Å, hydrogen-bonded", "r²SCAN+rVV10": -1.44, "rev-vdW-DF2": -1.28, "RPBE-D3": -1.32, "HSE06-D3": -1.35, "ωB97M-V": -1.39}, {"member": "bare β-Ga₂O₃(010)", "note": "0.7 per nm²; O bonded to the surface's Ga at 1.95 Å, hydrogen-bonded; counted from a metastable form of the clean slab", "r²SCAN+rVV10": -1.91, "rev-vdW-DF2": -1.7, "RPBE-D3": -1.5, "HSE06-D3": -1.82, "ωB97M-V": -1.85}, {"member": "bare bixbyite Y₂O₃(111)", "note": "0.5 per nm²; O bonded to the surface's Y at 2.43 Å, hydrogen-bonded; the search also met a lower product of a reaction, at -2.45 eV in r²SCAN+rVV10", "r²SCAN+rVV10": -1.13, "rev-vdW-DF2": -1.03, "RPBE-D3": -0.9, "HSE06-D3": -1.12, "ωB97M-V": -1.09}, {"member": "bare monoclinic ZrO₂(-111)", "note": "0.8 per nm²; O bonded to the surface's Zr at 2.26 Å, hydrogen-bonded", "r²SCAN+rVV10": -1.44, "rev-vdW-DF2": -1.28, "RPBE-D3": -1.11, "HSE06-D3": -1.4, "ωB97M-V": -1.43}, {"member": "bare α-MoO₃(010)", "note": "0.8 per nm²; hydrogen-bonded", "r²SCAN+rVV10": -0.42, "rev-vdW-DF2": -0.3, "RPBE-D3": -0.27, "HSE06-D3": -0.3, "ωB97M-V": -0.39}, {"member": "bare bixbyite In₂O₃(111)", "note": "0.6 per nm²; O bonded to the surface's In at 2.33 Å, hydrogen-bonded", "r²SCAN+rVV10": -1.12, "rev-vdW-DF2": -0.96, "RPBE-D3": -0.83, "HSE06-D3": -1.05, "ωB97M-V": -1.1}, {"member": "bare rutile SnO₂(110)", "note": "0.8 per nm²; O bonded to the surface's Sn at 2.13 Å, hydrogen-bonded", "r²SCAN+rVV10": -1.91, "rev-vdW-DF2": -1.66, "RPBE-D3": -1.44, "HSE06-D3": -1.81, "ωB97M-V": -1.89}, {"member": "bare hexagonal La₂O₃(0001)", "note": "0.8 per nm²; O bonded to the surface's La at 2.64 Å, hydrogen-bonded; the search also met a lower product of a reaction, at -0.95 eV in r²SCAN+rVV10", "r²SCAN+rVV10": -0.8, "rev-vdW-DF2": -0.71, "RPBE-D3": -0.62, "HSE06-D3": -0.84, "ωB97M-V": -0.77}, {"member": "bare monoclinic HfO₂(-111)", "note": "0.8 per nm²; O bonded to the surface's Hf at 2.22 Å, hydrogen-bonded", "r²SCAN+rVV10": -1.54, "rev-vdW-DF2": -1.36, "RPBE-D3": -1.17, "HSE06-D3": -1.47, "ωB97M-V": -1.52}, {"member": "bare monoclinic WO₃(001)", "note": "0.9 per nm²; O bonded to the surface's W at 2.27 Å, hydrogen-bonded", "r²SCAN+rVV10": -1.37, "rev-vdW-DF2": -1.19, "RPBE-D3": -0.88, "HSE06-D3": -1.11, "ωB97M-V": -1.34}], "agreement": {"margin": 0.05, "all methods": {"on_each_member's_sign": {"agree": 16, "disagree": 0}, "on_each_pair's_order": {"agree": 100, "disagree": 4, "too_close_to_tell": 16}}, "rev-vdW-DF2 against r²SCAN+rVV10": {"on_each_member's_sign": {"agree": 16, "disagree": 0}, "on_each_pair's_order": {"agree": 113, "disagree": 0, "too_close_to_tell": 7}, "mean_difference": 0.147, "mean_absolute_difference_as_percent_of_the_mean_size": 12.4, "mean_absolute_difference_in_changes_between_members_as_percent_of_their_mean_size": 10.0}, "RPBE-D3 against r²SCAN+rVV10": {"on_each_member's_sign": {"agree": 16, "disagree": 0}, "on_each_pair's_order": {"agree": 104, "disagree": 3, "too_close_to_tell": 13}, "mean_difference": 0.247, "mean_absolute_difference_as_percent_of_the_mean_size": 20.8, "mean_absolute_difference_in_changes_between_members_as_percent_of_their_mean_size": 29.7}, "HSE06-D3 against r²SCAN+rVV10": {"on_each_member's_sign": {"agree": 16, "disagree": 0}, "on_each_pair's_order": {"agree": 108, "disagree": 2, "too_close_to_tell": 10}, "mean_difference": 0.0612, "mean_absolute_difference_as_percent_of_the_mean_size": 6.4, "mean_absolute_difference_in_changes_between_members_as_percent_of_their_mean_size": 15.7}, "ωB97M-V against r²SCAN+rVV10": {"on_each_member's_sign": {"agree": 15, "disagree": 0}, "on_each_pair's_order": {"agree": 96, "disagree": 1, "too_close_to_tell": 8}, "mean_difference": 0.012, "mean_absolute_difference_as_percent_of_the_mean_size": 3.3, "mean_absolute_difference_in_changes_between_members_as_percent_of_their_mean_size": 9.0}}}]}